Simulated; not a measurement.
{"what": "One Ar atom of 50 eV hits bare Si(100), with buckled dimers (p(2×2)), after adding 13.5 F per nm², along the normal, as an ion from a plasma would", "aimed_at": "point 1 of an evenly scattered sequence", "series": "Other records change one of the energy, the projectile, the angle, the aim and the surface.", "method": "Born–Oppenheimer dynamics on r²SCAN forces from plane-wave PAW DFT in VASP, at a cutoff of 400 eV, with the PAW files Si_GW, H_GW, F_GW_new and Ar_GW, the Γ point, Gaussian smearing of 0.08 eV and no dipole correction. Our script moved the atoms by velocity Verlet, with a varying time step. The slab was relaxed in r²SCAN, to forces of 0.04 eV/Å, and starts at rest, with no thermal or zero-point motion. The Ar arrives as a neutral atom with 50 eV far from the surface, and stands for an ion that has been neutralised on its way in. The atoms at the slab's back are on weak springs, with friction and a mass of at least 16 daltons, so that they take up the shock as a deep solid would. Atoms over 6.1 Å to the side of the first contact have a weaker friction, which takes up what would have spread sideways, unless the projectile has touched them or they're off their sites. Spin-polarised states are tried as atoms come loose. They're also tried every 70 steps while a bond is broken. If a trial's state is lower, and the atom or group that gains the moment is loose, that gets the difference back as motion, having been pulled back by too high a state. Otherwise the difference is lost. Whatever comes clear of the slab is taken out of the cell, and its energy is corrected for the rest of its way by calculating it and the slab apart. The run ends 60 fs after the last atom had 1 eV or was on its way out, or at a limit of time or steps. It goes on for up to 510 fs after the hardest collision while a halogen, or a projectile heavier than He, is driven in and most of the energy is potential, since it may then rebound. If a bond has changed, an atom other than H is over 2 Å from its place, or the slab has gained or lost an atom, it's then relaxed with its back held, which is a sudden quench.", "surface": "The slab was cut from the bulk crystal, with 7 atomic layers and an H-capped back. The lowest 2 layers and their H are held. The p(2×2) buckling stands in for the real face's closely related c(4×2). The modified layer is the lowest of 15,369 structures that a search on learned potentials tried, of which r²SCAN+rVV10 in our DFT code relaxed and ranked the best. It needn't be the form that a plasma leaves. For this impact it was repeated sideways, to 2 times the area. The cell is Si₁₁₂F₃₂H₃₂, over 236 Å², and 10.9 Å thick. Here only 64 atoms count as its back, and the rest are free. Before the impact, as judged by distance, 32 of the cell's 32 F atoms are already bonded to the host (as 4 SiF, 8 SiF₂ and 4 SiF₃).", "known_errors": "This is one trajectory, and no yield or mean. The first collision changes smoothly with the aim and the energy, but what leaves and what damage stays can change wholly with a shift of a few tenths of an Å, as a real surface's vibrations would bring. The surface is undamaged, where one under a plasma is soon disordered. The electrons stay in their ground state, so an ion's neutralisation energy and any heating of the electrons are left out. Along the part of its path that lies no more than 1 Å outside the slab, Lindhard and Scharff's formula puts the projectile's loss to them at 1.3 eV (3% of its energy), which is only a rough guide for so slow an atom. The usual cells' sizes and frictions were tested with the learned potential NEP89 and a ZBL repulsion, on 780 impacts of Ar at 25 to 75 eV on 13 surfaces, against cells of about 800 to 1,500 atoms, which for the amorphous ones were wider but no deeper. The projectile's fate was the same in 97%, and the energy that it kept differed by a mean 0.4% of the impact's. Where either cell lost an atom off its top, both lost as many in about 70%. The counts of broken bonds differed by 28% of their mean. This sort of impact hasn't been checked against measurements.", "depths": "Depths count down from the host's top, which is the highest atom of its own elements in the slab at rest, outside any loose molecule, and are negative above that. Bonds are judged by distance.", "first_atoms_near_the_line_of_flight_in_r²SCAN": [{"atom": "F", "depth_Å": -0.98, "off_the_line_by_Å": 0.72, "bonded_to": "1 Si", "its_shortest_bond_Å": 1.6, "Bader_charge_e": -0.84}, {"atom": "Si", "depth_Å": 0.19, "off_the_line_by_Å": 1.81, "bonded_to": "3 Si and 1 F", "its_shortest_bond_Å": 1.6, "Bader_charge_e": 0.87}, {"atom": "F", "depth_Å": 0.81, "off_the_line_by_Å": 1.44, "bonded_to": "1 Si", "its_shortest_bond_Å": 1.62, "Bader_charge_e": -0.86}, {"atom": "Si", "depth_Å": 2.35, "off_the_line_by_Å": 1.8, "bonded_to": "4 Si", "its_shortest_bond_Å": 2.33}], "outcome_in_r²SCAN": "The Ar is reflected, and keeps 1.52 eV (3.0% of its energy). Knocked off the top: SiF₂. Once relaxed, atoms of the slab that have moved by over 1 Å: 3 Si and 11 F (the deepest began 2.4 Å beneath the host's top), of which 5 took a like atom's place (5 with no change of bonds, as when a group turns). The furthest move is 6.68 Å. Bonds between its remaining atoms that are broken: 4 Si–Si and 2 Si–F. New ones: 6 Si–Si and 2 Si–F (1.64 to 2.75 Å).", "the_trajectory_in_r²SCAN": {"fs": 554, "steps": 223, "the_projectile's_greatest_depth_Å": 0.3, "its_closest_approaches_Å": {"F": 1.39, "Si": 2.4}, "falls_to_a_lower_electronic_state": ["0.24 eV at 102 fs", "0.03 eV at 179 fs"], "what_came_clear": [{"what": "SiF₂", "through": "the top", "clear_after_fs": 239, "from_depths_Å": [0.0, -0.6, -0.8], "degrees_from_the_normal": 14, "cost_of_the_rest_of_its_way_when_taken_out_eV": 0.0, "kinetic_energy_of_spinning_and_vibrating_then_eV": 0.57}, {"what": "Ar", "through": "the top", "clear_after_fs": 305, "kinetic_energy_far_away_eV": 1.52, "degrees_from_the_normal": 24, "turned_by_degrees": 156, "cost_of_the_rest_of_its_way_when_taken_out_eV": 0.02}], "greatest_kinetic_energy_of_one_of_the_slab's_atoms_eV": {"Si": {"in_the_trajectory": 18.5, "from_a_head-on_collision_of_two_free_atoms": 48.48}, "F": {"in_the_trajectory": 10.93, "from_a_head-on_collision_of_two_free_atoms": 43.68}}, "where_the_energy_is_at_the_end_eV": {"the_motion_of_all_that_left": 2.96, "the_motion_of_all_that_stayed": 7.55, "potential_energy": 19.72, "taken_up_by_friction": 19.91, "lost_in_changes_of_electronic_state": 0.27, "lost_by_the_total's_error": -0.42}, "some_steps": {"columns": ["fs", "the projectile's depth, Å", "its kinetic energy, eV", "its nearest atom, Å", "the slab's kinetic energy, eV", "the potential energy, eV"], "rows": [[0.8, -4.15, 50.01, "F 3.25", 0.0, -0.01], [5.0, -3.5, 49.89, "F 2.62", 0.0, 0.11], [9.2, -2.85, 48.39, "F 2.01", 0.03, 1.58], [13.6, -2.2, 38.97, "F 1.51", 1.31, 9.75], [17.7, -1.7, 25.51, "F 1.40", 8.18, 16.36], [18.9, -1.58, 23.15, "F 1.45", 10.37, 16.5], [25.2, -1.06, 19.99, "F 1.84", 20.9, 9.0], [32.4, -0.62, 13.57, "F 1.68", 20.29, 16.17], [70.6, 0.11, 3.66, "F 2.47", 23.11, 23.27], [159.4, -0.63, 1.09, "F 2.62", 13.25, 31.27], [215.1, -1.9, 1.24, "F 2.63", 13.67, 27.8], [287.1, -3.65, 1.54, "F 3.40", 11.22, 25.37], [329.1, null, null, null, 11.13, 23.5], [538.9, null, null, null, 6.61, 21.06]]}}, "the_hardest_collision": {"about": "The step with the greatest force on the projectile, before anything had left. Its potential energy counts from the slab at rest and the projectile far away, and is a single point in each method on r²SCAN's structures. ", "fs": 17.7, "depth_Å": -1.7, "nearest_atom": "F", "distance_Å": 1.4, "r²SCAN_force_eV_per_Å": 41.5, "the_projectile's_kinetic_energy_eV": 25.51, "potential_energy_eV": {"r²SCAN": 16.36, "r²SCAN+rVV10": 16.23, "PBEsol": 15.74, "RPBE": 16.78}, "the_methods'_spread": "1.04 eV, which is 2% of the impact's energy"}, "afterwards": {"about": "The slab was relaxed in r²SCAN to forces of 0.05 eV/Å, which can leave a few tenths of an eV of strain. The lasting energy is that of this slab, and of each atom or group that was taken out, relaxed and at rest, over the untouched slab's and the free projectile's. The other methods' are single points on r²SCAN's structures. One k-point couples the damage to its periodic images, so each method's value includes +0.30 eV, by which a shifted 2×2 mesh changes r²SCAN's on the same structures.", "lasting_energy_eV (negative is downhill)": {"r²SCAN": 11.01, "r²SCAN+rVV10": 11.16, "PBEsol": 9.38, "RPBE": 9.62}, "methods_on_its_sign": "they agree", "starting_places_with_no_like_atom_within_1_Å": "4 Si and 8 F", "the_furthest_moves_of_over_1_Å": ["F from -0.44 -1.37 -0.81 to 1.06 -5.36 -5.95", "F from 0.38 0.60 0.98 to -0.63 2.31 -2.39", "Si from 1.03 1.49 -0.19 to 3.48 2.76 -1.13", "F from -2.40 0.46 -0.53 to -2.26 -2.01 0.77", "Si from 0.19 1.79 -2.35 to -0.99 -0.40 -2.59", "F from 5.03 4.27 -1.01 to 6.34 3.24 0.78", "F from -4.62 -0.41 0.35 to -2.49 0.34 -0.20", "F from -2.54 -1.67 0.95 to -4.51 -0.80 0.75", "F from 3.19 6.21 -0.54 to 4.73 5.25 0.37", "F from 6.38 2.67 0.50 to 6.33 1.34 -0.83"]}, "starting_structure": {"about": "36 atoms at and beneath the first contact, relaxed in r²SCAN. All places are in Cartesian Å, with x and y from the aim, and z from the host's top. The line of flight crosses x = y = 0 at z = 2.95.", "cell": [[10.872, 10.872, 0.0], [-10.872, 10.872, 0.0], [0.0, 0.0, 24.9]], "r²SCAN_gap_on_these_k-points_eV": 1.62, "atoms": ["F 0.38 0.60 0.98", "F -2.54 -1.67 0.95", "F 3.35 3.50 0.78", "F 3.62 0.01 0.70", "F 1.20 4.84 0.59", "F 1.09 -2.90 0.53", "F -4.49 2.67 0.50", "F -1.41 4.64 0.39", "F 4.21 -2.55 0.37", "F -4.62 -0.41 0.35", "Si 1.97 3.58 0.00", "Si 1.03 1.49 -0.19", "Si -3.22 -0.88 -0.23", "F -2.96 -4.29 -0.22", "F -2.40 0.46 -0.53", "F 3.19 -4.66 -0.55", "Si 3.11 0.36 -0.78", "F -0.44 -1.37 -0.81", "Si -1.97 -5.40 -0.85", "Si 0.69 -2.52 -0.96", "Si -4.84 2.99 -1.02", "Si 4.85 1.30 -2.12", "Si -0.44 -4.18 -2.14", "Si 2.34 -1.38 -2.16", "Si -3.13 4.01 -2.23", "Si -3.62 -1.88 -2.29", "Si 0.19 1.79 -2.35", "Si 1.89 3.54 -2.37", "Si -4.59 -0.07 -3.47", "Si -1.69 2.68 -3.48", "Si -1.81 -2.81 -3.51", "Si 3.74 -2.72 -3.51", "Si 1.02 -0.02 -3.59", "Si 3.64 2.65 -3.61", "Si -0.45 -1.38 -4.83", "Si 2.35 1.28 -5.00"]}, "run_times": ["r²SCAN relaxation in VASP (176 atoms): 3,871 s on 32 vCPUs (AMD EPYC).", "single points of a free atom or molecule in VASP, in several spin states (r²SCAN), 2 runs (1 to 3 atoms): 32 to 57 s each on 16 vCPUs (AMD EPYC).", "a leg of a r²SCAN trajectory in VASP, 7 runs (177 atoms): 1,979 to 7,722 s each on 32 vCPUs (AMD EPYC, Intel Xeon).", "single points in VASP (r²SCAN, r²SCAN+rVV10, PBEsol, RPBE), 3 runs (173 to 177 atoms): 527 to 953 s each on 32 vCPUs (AMD EPYC).", "single points of a free atom or molecule in VASP, in several spin states (r²SCAN, r²SCAN+rVV10, PBEsol, RPBE), 2 runs (1 to 3 atoms): 54 to 96 s each on 16 vCPUs (AMD EPYC, Intel Xeon).", "r²SCAN relaxation in VASP, after an impact (173 atoms): 6,421 s on 32 vCPUs (Intel Xeon).", "r²SCAN relaxation in VASP, after an impact (3 atoms): 180 s on 4 vCPUs (AMD EPYC).", "single point in VASP (r²SCAN), 2 runs (173 to 176 atoms): 574 to 701 s each on 32 vCPUs (AMD EPYC, Intel Xeon).", "r²SCAN single point in VASP, with Bader's charges by critic2 (176 atoms): 1,008 s on 32 vCPUs (AMD EPYC)."]}